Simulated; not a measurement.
{"formula": "Gd6Al2GeS14", "space_group": "P3", "property": "orbital make-up of the electronic states", "method": {"name": "r²SCAN, with Löwdin's projections of the states", "program": "our DFT code", "known_error": "In our tests on 61 crystals, our DFT code and VASP agreed within 0.05 eV on a centre and 1 point on a share nine times in ten, but another choice of orbitals often changes a share by 10 to 60% of itself, and typically moves a centre by 0.1 eV, or by 0.3 for an early metal's d and 0.7 for a metal's p."}, "notes": ["Our DFT code projects the states on free atoms' orbitals, made orthogonal by Löwdin's method, and our own script averages over energy, so counts and shares are approximate.", "A shell's centre is the mean energy of the middle 80% of its filled states, over all its element's atoms, and its marks are the means around their 10% and 90% points. Its count includes its share of the bonds, so a formally empty shell has one too.", "r²SCAN puts Gd's filled 4f states about 3 eV too high, and its empty ones too low.", "Energies are from the valence-band top, and states are counted down to −12 eV, or −17 for Gd 5d, Al 3p, Ge 4s, Ge 4p and S 3p. A shell may have gaps between its marks, so its centre is a mean and needn't be a level. Weight in a distant band can pull a mark far out, and the centre too.", "The shares of the highest filled and the lowest empty state are means over any states that are degenerate with them. Those within 0.3 eV can differ, since a flatter band nearby can outweigh that state.", "The rest of the states lies in shells that aren't named, such as most elements' outer s, or in no orbital, as between the atoms. Most metals' empty p shells aren't projected on, so their neighbours' counts and shares take in part of that weight.", "The d shell of Gd is wide enough to take in part of the neighbours' states, so its weight in the filled states can be too high.", "These states are calculated without spin–orbit coupling, which would split Gd 4f.", "The remaining notes are on the crystal's structure and ground state.", "The gap in r²SCAN is typically 20 to 30% too narrow, by our tests.", "r²SCAN can choose the wrong magnetic order, or give one to a crystal that really has none."], "caution": "The crystal's structure or ground state is in some doubt; see the notes after the results.", "structure": {"cell": {"a": 9.817, "c": 5.939}, "sites": [["Gd", "3d", 0.1103, 0.2983, 0], ["Gd", "3d", 0.4693, 0.4378, 0.5129], ["Al", "1a", 0, 0, 0.5861], ["Al", "1b", "1/3", "2/3", 0.7031], ["Ge", "1c", "2/3", "1/3", 0.0854], ["S", "1a", 0, 0, 0.2139], ["S", "1c", "2/3", "1/3", 0.7169], ["S", "3d", 0.0981, 0.5707, 0.9349], ["S", "3d", 0.185, 0.4265, 0.473], ["S", "3d", 0.2395, 0.1463, 0.7399], ["S", "3d", 0.4318, 0.1848, 0.2399]], "relaxed_in": "r²SCAN", "starting_structure": "a guess, made by putting other elements into another crystal's structure, and relaxing or resizing it with learned potentials"}, "values": {"filled_shells": {"Gd 5d": {"electrons_per_atom": 1.8, "centre_eV": null, "lower_mark_eV": null, "upper_mark_eV": -1.0}, "Gd 4f": {"electrons_per_atom": 7.1, "centre_eV": -4.38, "lower_mark_eV": -4.5, "upper_mark_eV": -4.3}, "Al 3p": {"electrons_per_atom": 1.6, "centre_eV": null, "lower_mark_eV": null, "upper_mark_eV": -1.8}, "Ge 4s": {"electrons_per_atom": 1.2, "centre_eV": -10.12, "lower_mark_eV": -14.2, "upper_mark_eV": -6.3}, "Ge 4p": {"electrons_per_atom": 2.2, "centre_eV": null, "lower_mark_eV": null, "upper_mark_eV": -2.6}, "S 3p": {"electrons_per_atom": 4.7, "centre_eV": -2.12, "lower_mark_eV": -4.3, "upper_mark_eV": -0.6}}, "shares_within_0.3_eV_of_the_valence_band_top_percent": {"S 3p": 90, "Gd 5d": 5, "Gd 4f": 2, "the rest": 3}, "shares_within_0.3_eV_of_the_conduction_band_bottom_percent": {"Gd 4f": 83, "Gd 5d": 8, "S 3p": 3, "Ge 4s": 2, "the rest": 3}, "shares_of_the_highest_filled_state_percent": {"S 3p": 93, "Gd 5d": 3, "Gd 4f": 1, "Al 3p": 1, "the rest": 2}, "shares_of_the_lowest_empty_state_percent": {"Gd 4f": 35, "Gd 5d": 26, "S 3p": 18, "Ge 4s": 12, "Ge 4p": 1, "Al 3p": 1, "the rest": 7}}, "ground_state": {"method": "r²SCAN", "program": "our DFT code", "energy_above_hull_meV_per_atom": 0, "magnetic_order": "ferrimagnetic", "kind_of_order_is_decided_in_this_method": false}, "notes_on_the_results": {"notes": ["Part of Gd 5d lies far down, among the s bands, which pull its lower mark down to −11.8 eV, and can pull its centre too, which comes out at −3.51 eV, so neither is given as a value.", "Part of Al 3p lies far down, among the s bands, which pull its lower mark down to −12.0 eV, and can pull its centre too, which comes out at −6.55 eV, so neither is given as a value.", "Part of Ge 4p lies far down, among the s bands, which pull its lower mark down to −12.6 eV, and can pull its centre too, which comes out at −6.55 eV, so neither is given as a value.", "The remaining notes are on the crystal's structure and ground state.", "The magnetic order is undecided, since the lowest states are too close to rank with confidence. Its opposed Gd moments are equal, as in an antiferromagnet, and it counts as ferrimagnetic only because no symmetry relates their sites."]}, "run_times": {"this_property": ["Our DFT code, r²SCAN single point with density of states (23 atoms, 45 k-points, 490-point k-mesh for the density of states, spin-polarised): 16 min on 16 vCPUs (Intel Xeon)."]}}